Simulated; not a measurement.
{"formula": "RaCa2MgSi2O8", "space_group": "P-3", "property": "Bader charges", "method": {"name": "r²SCAN, with Bader's analysis of the density", "program": "our DFT code", "known_error": "In our tests on over 100 crystals, our DFT code's and VASP's mean charges of an element differed by 0.01 e in the median, and by about 0.3 e at most, in perchlorates, where our DFT code's match a calculation with all the electrons."}, "notes": ["A Bader charge is not an oxidation state: in a salt it's usually smaller, and in an alloy it also counts how the atoms share the space.", "Our own script averages the atoms' charges, and gives any maximum of the density on a bond between two like atoms of a non-metal or metalloid to those atoms.", "The values leave out spin–orbit coupling.", "The remaining notes are on the crystal's structure and ground state.", "Rough estimates, from structures that learned potentials relaxed, put some other structures of this formula higher, and DFT didn't calculate them.", "Nearly all the compounds of Ra from which the hull is built are copies of like elements' compounds, so a missing competing phase is likelier than usual.", "The gap in r²SCAN is typically 20 to 30% too narrow, by our tests."], "structure": {"cell": {"a": 5.46, "c": 6.856}, "sites": [["Ra", "1a", 0, 0, 0], ["Ca", "2d", "1/3", "2/3", 0.3391], ["Mg", "1b", 0, 0, 0.5], ["Si", "2d", "1/3", "2/3", 0.7684], ["O", "2d", "1/3", "2/3", 1.0029], ["O", "6g", 0.1134, 0.3573, 0.6713]], "relaxed_in": "r²SCAN", "starting_structure": "a guess, made by putting other elements into another crystal's structure, with its cell estimated from like compounds, by learned potentials and a fit to DFT's volumes"}, "values": {"mean_charges_e": {"Ra": 1.64, "Ca": 1.61, "Mg": 1.77, "Si": 3.29, "O": -1.65}, "mean_basin_volumes_Å3": {"Ra": 24.8, "Ca": 11.8, "Mg": 4.6, "Si": 2.8, "O": 14.8}}, "ground_state": {"method": "r²SCAN", "program": "our DFT code", "energy_above_hull_meV_per_atom": 0, "magnetic_order": "none"}, "run_times": {"this_property": ["Our DFT code, r²SCAN single point with Bader charges (14 atoms, 294 k-points): 37 s on 4 vCPUs (Intel Xeon)."]}}